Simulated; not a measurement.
{"material": "a (001) superlattice of perovskite BaTiO₃ and CaTiO₃, with 1 and 1 planes of cations in turn, stress-free", "wanted": "its energy against competing phases", "series": ["a (001) superlattice of perovskite BaTiO₃ and another oxide, with 1 and 1 planes of cations in turn, stress-free: that oxide changes", "a (hkl) superlattice of perovskite BaTiO₃ and CaTiO₃, with 1 and 1 planes of cations in turn, stress-free: the layers' plane changes"], "method": "Plane-wave PAW DFT in VASP 6.6.1 (a patched build, r10 and r13), at 0 K and without spin, in a neutral periodic cell, Ba₄Ca₄Ti₈O₂₄. It has a cutoff of 600 eV, mostly the GW potentials, a correction for Pulay stress, and 8 k-points, moved a quarter of a step off Γ. The learned potential PET-MAD searched for distortions from 34 shaken starts, and PBEsol relaxed its lowest 3 minima and went on from the lowest. Each functional relaxed the atoms and the lattice itself, and went on downhill wherever a vibration at Γ was unstable, alone or with a strain, whose stiffness was taken from the learned potential. So only distortions with this cell's period were tried. PBEsol had put another form of the perovskite cell, with 1.2% less volume, within 3 meV per formula unit of its own, so r²SCAN+rVV10 and the LDA then relaxed it too. Each functional's values are for the lowest minimum of this phase that it reached, to within 0.5 meV per formula unit, and any force constants that it takes from PBEsol are for PBEsol's own relaxation of that form or of its start. Each other phase has its own search and relaxations, in a cell and on a k-mesh of its own. HSE06's energies are for the r²SCAN+rVV10 structures, as PBEsol's on a fine k-mesh plus the hybrid's change from it on a coarse one.", "definitions": "A formula unit is that of the undoped host, BaTiO₃, with its share of any added or missing atoms. Energies have no zero-point or thermal part, and no surfaces. A cell's framework is the bonds of the cations on Ti's sites, up to 1.3 times each one's mean length. The cell counts as its phase while it keeps most of the ideal framework's bonds, gains few others, and keeps roughly its shape, so it may be tilted, distorted, or rebuilt around a dopant. Coordinations are Hoppe's effective ones. Other compounds of these elements, which weren't tried, may lie lower.", "known_errors": ["These energies have no check against measurements for such oxides.", "No superlattice has a check against measurements.", "In four cases, finer k-meshes moved these energies by up to 1.5 meV per formula unit (6% of that difference), and HSE06's by up to 4 meV (1% of that one).", "The learned potential slightly favours polar forms. Of the first 135 cells that were searched again from another seed, two ended lower, by 1 and 4 meV per formula unit. "], "a_formula_unit_could_split_into": {"perovskite BaTiO₃": 0.5, "perovskite CaTiO₃": 0.5}, "its energy over the compounds into which it could split, in meV per formula unit": {"r²SCAN+rVV10": 165.8, "PBEsol": 149.9, "LDA": 176.7, "HSE06": 132.8, "methods_agree_on_the_sign": "yes"}, "each_phase_in_r²SCAN+rVV10": {"perovskite": {"space_group": "Pmm2", "a_b_c_A": [4.034, 3.89, 3.885], "volume_per_formula_unit_A3": 60.96, "mean_bond_A_and_coordination": {"Ba": [2.826, 11.8], "Ca": [2.585, 8.7], "Ti": [1.93, 5.3]}, "framework's_bonds": {"ideal": 48, "lost": 0, "new": 0}, "largest_shift_from_an_ideal_site_A": 0.41, "HSE06_gap_eV": 3.53}, "perovskite BaTiO₃": {"space_group": "R3m", "a_b_c_A": [4.005, 4.005, 4.007], "volume_per_formula_unit_A3": 64.27, "mean_bond_A_and_coordination": {"Ba": [2.829, 11.9], "Ti": [1.952, 5.1]}, "framework's_bonds": {"ideal": 24, "lost": 0, "new": 0}, "largest_shift_from_an_ideal_site_A": 0.19, "HSE06_gap_eV": 3.87}, "perovskite CaTiO₃": {"space_group": "Pnma", "a_b_c_A": [3.813, 3.813, 3.802], "volume_per_formula_unit_A3": 55.25, "mean_bond_A_and_coordination": {"Ca": [2.462, 7.7], "Ti": [1.953, 6.0]}, "framework's_bonds": {"ideal": 24, "lost": 0, "new": 0}, "largest_shift_from_an_ideal_site_A": 0.44, "HSE06_gap_eV": 3.97}}, "run_times": ["a search with the learned potential PET-MAD, 3 runs (20 to 40 atoms): 81 to 237 s each on 16 vCPUs (AMD EPYC, Intel Xeon).", "PBEsol relaxation in VASP, 5 runs (40 atoms): 227 to 778 s each on 32 vCPUs (AMD EPYC, Intel Xeon).", "PBEsol forces on displaced atoms in VASP, 5 runs (40 atoms): 802 to 1,733 s each on 32 vCPUs (AMD EPYC, Intel Xeon).", "r²SCAN+rVV10 relaxation in VASP, 3 runs (40 atoms): 1,173 to 1,442 s each on 32 vCPUs (AMD EPYC, Intel Xeon).", "PBEsol permittivity and Born charges by perturbation theory in VASP, 3 runs (40 atoms): 1,963 to 2,492 s each on 32 vCPUs (AMD EPYC, Intel Xeon).", "r²SCAN+rVV10 forces on displaced atoms in VASP, 3 runs (40 atoms): 1,047 to 1,384 s each on 32 vCPUs (AMD EPYC, Intel Xeon).", "LDA relaxation in VASP, 4 runs (40 atoms): 532 to 888 s each on 32 vCPUs (AMD EPYC, Intel Xeon).", "LDA forces on displaced atoms in VASP, 5 runs (40 atoms): 454 to 1,542 s each on 32 vCPUs (AMD EPYC, Intel Xeon).", "r²SCAN+rVV10 relaxation under constant forces in VASP (40 atoms): 1,885 s on 32 vCPUs (AMD EPYC).", "r²SCAN+rVV10 levels on a fine mesh in VASP (40 atoms): 696 s on 32 vCPUs (Intel Xeon).", "PBEsol relaxation under constant forces in VASP (40 atoms): 444 s on 32 vCPUs (AMD EPYC).", "PBEsol levels on a fine mesh in VASP, 2 runs (40 atoms): 497 to 560 s each on 32 vCPUs (AMD EPYC).", "LDA permittivity and Born charges by perturbation theory in VASP (40 atoms): 2,229 s on 32 vCPUs (Intel Xeon).", "LDA relaxation under constant forces in VASP, 2 runs (40 atoms): 635 to 983 s each on 32 vCPUs (AMD EPYC).", "LDA levels on a fine mesh in VASP (40 atoms): 441 s on 32 vCPUs (Intel Xeon).", "HSE06 single point in VASP, 3 runs (20 to 40 atoms): 410 to 1,203 s each on 32 vCPUs (AMD EPYC).", "dielectric-dependent hybrid single point in VASP (40 atoms): 882 s on 32 vCPUs (Intel Xeon).", "PBEsol relaxation in VASP, 6 runs (20 atoms): 103 to 265 s each on 16 vCPUs (AMD EPYC, Intel Xeon).", "PBEsol forces on displaced atoms in VASP, 4 runs (20 atoms): 582 to 845 s each on 16 vCPUs (AMD EPYC).", "r²SCAN+rVV10 relaxation in VASP, 2 runs (20 atoms): 628 to 630 s each on 16 vCPUs (AMD EPYC).", "PBEsol permittivity and Born charges by perturbation theory in VASP, 2 runs (20 atoms): 872 to 1,120 s each on 16 vCPUs (AMD EPYC, Intel Xeon).", "r²SCAN+rVV10 forces on displaced atoms in VASP, 5 runs (20 atoms): 498 to 1,066 s each on 16 vCPUs (AMD EPYC, Intel Xeon).", "LDA relaxation in VASP, 2 runs (20 atoms): 141 to 174 s each on 16 vCPUs (AMD EPYC, Intel Xeon).", "LDA forces on displaced atoms in VASP, 3 runs (20 atoms): 151 to 623 s each on 16 vCPUs (AMD EPYC).", "PBEsol levels on a fine mesh in VASP, 2 runs (20 atoms): 107 to 291 s each on 16 vCPUs (AMD EPYC, Intel Xeon)."]}